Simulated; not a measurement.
{"series": "The antiphase boundary on (1 1 0) in zinc-blende ZnTe, by free carriers", "what_changes": "the free carriers", "about": "These values are gathered from the members' own records, and the series may have further members that aren't given here. A pair of members is compared in the methods that have both. The methods disagree on it if two put it in opposite orders, each by more than any stated margin, and it's otherwise too close to tell if one is within that margin. Signs are counted likewise. A percentage is null where the mean size is within the margin. Agreement between methods doesn't show that they're right.", "quantities": [{"quantity": "the fault's energy, in mJ/m²", "methods_and_checks": [{"for": ["10×10²⁰ free electrons per cm³", "2×10²⁰ free electrons per cm³", "2×10²⁰ free holes per cm³", "10×10²⁰ free holes per cm³"], "about": "r²SCAN relaxed a member in the DFT code, with plane waves and PAW, and any other functional is a single point on that structure, scaled to its own volume but for HSE06 and TASK. The carriers have a uniform background of opposite charge in place of dopants, in the neutral crystal's lattice. The smearing weakens their binding, and a deep level can draw only on the carriers of this short cell. Boundaries of this sort haven't been checked against measurements. The effect of strain or of carriers hasn't been checked against measurements."}, {"for": ["none"], "about": "r²SCAN relaxed a member in the DFT code, with plane waves and PAW, and any other functional is a single point on that structure, scaled to its own volume but for HSE06 and TASK. Boundaries of this sort haven't been checked against measurements."}], "members": [{"member": "10×10²⁰ free electrons per cm³", "note": "In HSE06 the DFT code warned of excitonic_instability. That is a numerical caution on a cell with little or no gap, and not a finding. This boundary is only metastable. In the neutral, unstrained crystal its r²SCAN energy exceeds that of two free faces on its plane.", "r2SCAN": 684.0, "HSE06": 727.0, "PBEsol": 721.0, "LDA": 746.0}, {"member": "2×10²⁰ free electrons per cm³", "note": "In HSE06 the DFT code warned of excitonic_instability. That is a numerical caution on a cell with little or no gap, and not a finding. This boundary is only metastable. In the neutral, unstrained crystal its r²SCAN energy exceeds that of two free faces on its plane.", "r2SCAN": 1113.0, "HSE06": 1173.0, "PBEsol": 1020.0, "LDA": 1051.0}, {"member": "none", "note": "This boundary is only metastable. In the neutral, unstrained crystal its r²SCAN energy exceeds that of two free faces on its plane.", "r2SCAN": 1190.0, "HSE06": 1243.0, "PBEsol": 1084.0, "LDA": 1121.0}, {"member": "2×10²⁰ free holes per cm³", "note": "In HSE06 the DFT code warned of excitonic_instability. That is a numerical caution on a cell with little or no gap, and not a finding. This boundary is only metastable. In the neutral, unstrained crystal its r²SCAN energy exceeds that of two free faces on its plane.", "r2SCAN": 1138.0, "HSE06": 1186.0, "PBEsol": 1039.0, "LDA": 1076.0}, {"member": "10×10²⁰ free holes per cm³", "note": "In HSE06 the DFT code warned of excitonic_instability. That is a numerical caution on a cell with little or no gap, and not a finding. This boundary is only metastable. In the neutral, unstrained crystal its r²SCAN energy exceeds that of two free faces on its plane.", "r2SCAN": 978.0, "HSE06": 987.0, "PBEsol": 899.0, "LDA": 939.0}], "agreement": {"margin": 2.0, "all methods": {"on_each_member's_sign": {"agree": 5, "disagree": 0}, "on_each_pair's_order": {"agree": 10, "disagree": 0}}, "HSE06 against r2SCAN": {"on_each_member's_sign": {"agree": 5, "disagree": 0}, "on_each_pair's_order": {"agree": 10, "disagree": 0}, "mean_difference": 42.6, "mean_absolute_difference_as_percent_of_the_mean_size": 4.2, "mean_absolute_difference_in_changes_between_members_as_percent_of_their_mean_size": 9.6}, "PBEsol against r2SCAN": {"on_each_member's_sign": {"agree": 5, "disagree": 0}, "on_each_pair's_order": {"agree": 10, "disagree": 0}, "mean_difference": -68.0, "mean_absolute_difference_as_percent_of_the_mean_size": 8.1, "mean_absolute_difference_in_changes_between_members_as_percent_of_their_mean_size": 26.1}, "LDA against r2SCAN": {"on_each_member's_sign": {"agree": 5, "disagree": 0}, "on_each_pair's_order": {"agree": 10, "disagree": 0}, "mean_difference": -34.0, "mean_absolute_difference_as_percent_of_the_mean_size": 5.8, "mean_absolute_difference_in_changes_between_members_as_percent_of_their_mean_size": 24.3}}}]}